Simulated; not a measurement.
{"series": "Adsorption of the methylaluminium chlorides on fluorinated monoclinic HfO₂(-111), with 18.3 F per nm²", "what_changes": "the number of Cl", "about": "These values are gathered from the members' own records, and the series may have further members that aren't given here. A pair of members is compared in the methods that have both. The methods disagree on it if two put it in opposite orders, each by more than any stated margin, and it's otherwise too close to tell if one is within that margin. Signs are counted likewise. A percentage is null where the mean size is within the margin. Agreement between methods doesn't show that they're right.", "quantities": [{"quantity": "adsorption energy, in eV", "methods_and_checks": ["Plane-wave PAW DFT, with one adsorbate in a periodic slab's cell. A learned potential proposed the poses, r²SCAN+rVV10 relaxed the best, and the other functionals took its lowest structure, which they relaxed again on metals and left as it was elsewhere, so another form may be lower in them. Each value is for the lowest structure found in which the adsorbate stays whole, counted from the clean slab and the free adsorbate, and is negative for binding. A member that reacted in every start, or in effect in its lowest structure, is missing. Reactions weren't searched for and no barrier was calculated, so a member with no remark on a lower product may be only metastable too. Members can also differ in their cell, as each one's coverage shows, and unlike surfaces in their slab's thickness and in how fully they're ended."], "members": [{"member": "AlMe3", "note": "0.8 per nm²; C bonded to the surface's Hf at 2.31 Å, with 1 Al–C bond much stretched, with 3 Hf–F bonds of the slab opened; counted from a metastable form of the clean slab; counted from the monomer, though its vapour can be largely dimers; the search also met a lower product of a reaction, at -1.73 eV in r²SCAN+rVV10; its class is unchecked against measurements; its own record has a doubt", "r²SCAN+rVV10": -0.94, "rev-vdW-DF2": -0.63, "RPBE-D3": -0.4, "HSE06-D3": -1.03, "ωB97M-V": -0.98}, {"member": "AlMe2Cl", "note": "0.8 per nm²; Cl bonded to the surface's Hf at 2.66 Å, with 1 Hf–F bond of the slab opened; counted from a metastable form of the clean slab; counted from the monomer, though its vapour can be largely dimers; its class is unchecked against measurements", "r²SCAN+rVV10": -1.47, "rev-vdW-DF2": -1.16, "RPBE-D3": -0.92, "HSE06-D3": -1.58, "ωB97M-V": -1.49}, {"member": "AlMeCl2", "note": "0.8 per nm²; Cl bonded to the surface's Hf at 2.56 Å, with 2 Hf–O and 2 Hf–F bonds of the slab opened; counted from a metastable form of the clean slab; counted from the monomer, though its vapour can be largely dimers; its class is unchecked against measurements", "r²SCAN+rVV10": -1.53, "rev-vdW-DF2": -1.33, "RPBE-D3": -1.23, "HSE06-D3": -1.61, "ωB97M-V": -1.67}, {"member": "AlCl3", "note": "0.8 per nm²; Cl bonded to the surface's Hf at 2.58 Å, with 2 Hf–O and 2 Hf–F bonds of the slab opened; counted from a metastable form of the clean slab; counted from the monomer, though its vapour can be largely dimers; its class is unchecked against measurements", "r²SCAN+rVV10": -1.54, "rev-vdW-DF2": -1.32, "RPBE-D3": -1.22, "HSE06-D3": -1.62, "ωB97M-V": -1.67}], "agreement": {"margin": 0.05, "all methods": {"on_each_member's_sign": {"agree": 4, "disagree": 0}, "on_each_pair's_order": {"agree": 3, "disagree": 0, "too_close_to_tell": 3}}, "rev-vdW-DF2 against r²SCAN+rVV10": {"on_each_member's_sign": {"agree": 4, "disagree": 0}, "on_each_pair's_order": {"agree": 5, "disagree": 0, "too_close_to_tell": 1}, "mean_difference": 0.26, "mean_absolute_difference_as_percent_of_the_mean_size": 19.0, "mean_absolute_difference_in_changes_between_members_as_percent_of_their_mean_size": 22.6}, "RPBE-D3 against r²SCAN+rVV10": {"on_each_member's_sign": {"agree": 4, "disagree": 0}, "on_each_pair's_order": {"agree": 5, "disagree": 0, "too_close_to_tell": 1}, "mean_difference": 0.427, "mean_absolute_difference_as_percent_of_the_mean_size": 31.2, "mean_absolute_difference_in_changes_between_members_as_percent_of_their_mean_size": 52.2}, "HSE06-D3 against r²SCAN+rVV10": {"on_each_member's_sign": {"agree": 4, "disagree": 0}, "on_each_pair's_order": {"agree": 3, "disagree": 0, "too_close_to_tell": 3}, "mean_difference": -0.09, "mean_absolute_difference_as_percent_of_the_mean_size": 6.6, "mean_absolute_difference_in_changes_between_members_as_percent_of_their_mean_size": 5.4}, "ωB97M-V against r²SCAN+rVV10": {"on_each_member's_sign": {"agree": 4, "disagree": 0}, "on_each_pair's_order": {"agree": 5, "disagree": 0, "too_close_to_tell": 1}, "mean_difference": -0.0825, "mean_absolute_difference_as_percent_of_the_mean_size": 6.0, "mean_absolute_difference_in_changes_between_members_as_percent_of_their_mean_size": 24.2}}}]}